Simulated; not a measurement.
{"series": "Adsorption of the hydrogen halides on GaN(0001), with OH on three in four of the top Ga atoms and H₂O on the rest, beyond DFT", "what_changes": "the halogen", "about": "These values are gathered from the members' own records, and the series may have further members that aren't given here. A pair of members is compared in the methods that have both. The methods disagree on it if two put it in opposite orders, each by more than any stated margin, and it's otherwise too close to tell if one is within that margin. Signs are counted likewise. A percentage is null where the mean size is within the margin. Agreement between methods doesn't show that they're right.", "quantities": [{"quantity": "adsorption energy, in eV", "methods_and_checks": ["Plane-wave PAW DFT, with one adsorbate in a periodic slab's cell. A learned potential proposed the poses, r²SCAN+rVV10 relaxed the best, and the other functionals took its lowest structure, which they relaxed again on metals and left as it was elsewhere, so another form may be lower in them. Each value is for the lowest structure found in which the adsorbate stays whole, counted from the clean slab and the free adsorbate, and is negative for binding. A member that reacted in every start, or in effect in its lowest structure, is missing. Reactions weren't searched for and no barrier was calculated, so a member with no remark on a lower product may be only metastable too. Members can also differ in their cell, as each one's coverage shows, and unlike surfaces in their slab's thickness and in how fully they're ended. The methods beyond DFT are single points on r²SCAN+rVV10's structures. The RPA takes the whole slab and PBEsol's orbitals, and rSE adds renormalised single excitations. A CCSD(T)-corrected value is RPA+rSE's on the slab, or failing that r²SCAN+rVV10's, plus CCSD(T)'s difference from it on a capped cluster."], "members": [{"member": "HF", "note": "1.0 per nm²; H bonded to the surface's O at 1.26 Å, hydrogen-bonded; counted from a metastable form of the clean slab; in r²SCAN+rVV10 its class is unchecked against measurements; in RPA+rSE its class is unchecked against measurements", "RPA+rSE": -0.85, "RPA": -0.68, "r²SCAN+rVV10": -0.96, "rev-vdW-DF2": -0.9, "RPBE-D3": -0.71, "HSE06-D3": -0.9, "ωB97M-V": -0.8}, {"member": "HCl", "note": "1.0 per nm²; hydrogen-bonded; counted from a metastable form of the clean slab; the search also met a lower product of a reaction, at -0.98 eV in r²SCAN+rVV10; in r²SCAN+rVV10 its class is unchecked against measurements; in RPA+rSE its class is unchecked against measurements", "RPA+rSE": -0.32, "RPA": -0.21, "r²SCAN+rVV10": -0.47, "rev-vdW-DF2": -0.42, "RPBE-D3": -0.37, "HSE06-D3": -0.47, "ωB97M-V": -0.32}], "agreement": {"margin": 0.05, "all methods": {"on_each_member's_sign": {"agree": 2, "disagree": 0}, "on_each_pair's_order": {"agree": 1, "disagree": 0}}, "RPA against RPA+rSE": {"on_each_member's_sign": {"agree": 2, "disagree": 0}, "on_each_pair's_order": {"agree": 1, "disagree": 0}, "mean_difference": 0.14, "mean_absolute_difference_as_percent_of_the_mean_size": 23.9, "mean_absolute_difference_in_changes_between_members_as_percent_of_their_mean_size": 11.3}, "r²SCAN+rVV10 against RPA+rSE": {"on_each_member's_sign": {"agree": 2, "disagree": 0}, "on_each_pair's_order": {"agree": 1, "disagree": 0}, "mean_difference": -0.13, "mean_absolute_difference_as_percent_of_the_mean_size": 22.2, "mean_absolute_difference_in_changes_between_members_as_percent_of_their_mean_size": 7.5}, "rev-vdW-DF2 against RPA+rSE": {"on_each_member's_sign": {"agree": 2, "disagree": 0}, "on_each_pair's_order": {"agree": 1, "disagree": 0}, "mean_difference": -0.075, "mean_absolute_difference_as_percent_of_the_mean_size": 12.8, "mean_absolute_difference_in_changes_between_members_as_percent_of_their_mean_size": 9.4}, "RPBE-D3 against RPA+rSE": {"on_each_member's_sign": {"agree": 2, "disagree": 0}, "on_each_pair's_order": {"agree": 1, "disagree": 0}, "mean_difference": 0.045, "mean_absolute_difference_as_percent_of_the_mean_size": 16.2, "mean_absolute_difference_in_changes_between_members_as_percent_of_their_mean_size": 35.8}, "HSE06-D3 against RPA+rSE": {"on_each_member's_sign": {"agree": 2, "disagree": 0}, "on_each_pair's_order": {"agree": 1, "disagree": 0}, "mean_difference": -0.1, "mean_absolute_difference_as_percent_of_the_mean_size": 17.1, "mean_absolute_difference_in_changes_between_members_as_percent_of_their_mean_size": 18.9}, "ωB97M-V against RPA+rSE": {"on_each_member's_sign": {"agree": 2, "disagree": 0}, "on_each_pair's_order": {"agree": 1, "disagree": 0}, "mean_difference": 0.025, "mean_absolute_difference_as_percent_of_the_mean_size": 4.3, "mean_absolute_difference_in_changes_between_members_as_percent_of_their_mean_size": 9.4}}}]}